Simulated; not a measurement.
{"series": "Paramagnetic interstitials in zinc-blende GaAs, at the charge +2", "what_changes": "what is there (a small v is a vacancy)", "about": "These values are gathered from the members' own records, and the series may have further members that aren't given here. A pair of members is compared in the methods that have both. The methods disagree on it if two put it in opposite orders, each by more than any stated margin, and it's otherwise too close to tell if one is within that margin. Signs are counted likewise. A percentage is null where the mean size is within the margin. Agreement between methods doesn't show that they're right.", "quantities": [{"quantity": "the principal hyperfine coupling of ⁷⁵As, for the shell and along the axis where it's largest in HSE06, in MHz", "methods_and_checks": ["These are calculated by DFT in VASP, in HSE06, a dielectric-dependent PBE0, r²SCAN and PBEsol, all at HSE06's static structure, with no spin–orbit coupling. Even in the hybrids, a small isotropic part can be off by tens of per cent or more for that reason, as each record's tests on radicals show. Each cell has one k-point. For the same spin density a coupling goes as 1/S. Against measured couplings, HSE06's median error in size was 7% for nuclei other than transition-metal guests' own, which passed our check, and 39% for those, which missed it: d³ and d⁵ ions were too small, and the d⁷ and d⁸ ions of Co, Ni and Cu too large."], "members": [{"member": "Fe_i, S = 2", "HSE06": 18.1, "DD-PBE0": 15.3, "r²SCAN": 21.6, "PBEsol": 14.7}, {"member": "Ir_i, S = 1/2", "note": "its own record has a further note; the PAW file's error in its metal's a is large. In PBEsol this coupling differs between the one k-point and a mesh by 32% of the larger.", "HSE06": 212.0, "DD-PBE0": 186.0, "r²SCAN": 211.0, "PBEsol": 173.0}, {"member": "Mo_i, S = 1", "HSE06": 34.1, "DD-PBE0": 32.7, "r²SCAN": 41.3, "PBEsol": 32.8}, {"member": "Ta_i, S = 3/2", "note": "the PAW file's error in its metal's a is large", "HSE06": 22.6, "DD-PBE0": 21.4, "r²SCAN": 32.0, "PBEsol": 21.2}, {"member": "Ti_i, S = 1", "note": "the PAW file's error in its metal's a is large", "HSE06": 25.3, "DD-PBE0": 25.7, "r²SCAN": 37.4, "PBEsol": 25.8}, {"member": "W_i, S = 1", "note": "the PAW file's error in its metal's a is large", "HSE06": 37.0, "DD-PBE0": 34.4, "r²SCAN": 45.6, "PBEsol": 34.1}], "agreement": {"margin": 1.0, "all methods": {"on_each_member's_sign": {"agree": 6, "disagree": 0}, "on_each_pair's_order": {"agree": 15, "disagree": 0}}, "DD-PBE0 against HSE06": {"on_each_member's_sign": {"agree": 6, "disagree": 0}, "on_each_pair's_order": {"agree": 15, "disagree": 0}, "mean_difference": -5.6, "mean_absolute_difference_as_percent_of_the_mean_size": 9.9, "mean_absolute_difference_in_changes_between_members_as_percent_of_their_mean_size": 13.5}, "r²SCAN against HSE06": {"on_each_member's_sign": {"agree": 6, "disagree": 0}, "on_each_pair's_order": {"agree": 15, "disagree": 0}, "mean_difference": 6.63, "mean_absolute_difference_as_percent_of_the_mean_size": 12.0, "mean_absolute_difference_in_changes_between_members_as_percent_of_their_mean_size": 8.3}, "PBEsol against HSE06": {"on_each_member's_sign": {"agree": 6, "disagree": 0}, "on_each_pair's_order": {"agree": 15, "disagree": 0}, "mean_difference": -7.92, "mean_absolute_difference_as_percent_of_the_mean_size": 13.9, "mean_absolute_difference_in_changes_between_members_as_percent_of_their_mean_size": 20.1}}}, {"quantity": "the principal hyperfine coupling of ⁶⁹Ga, for the shell and along the axis where it's largest in HSE06, in MHz", "methods_and_checks": ["These are calculated by DFT in VASP, in HSE06, a dielectric-dependent PBE0, r²SCAN and PBEsol, all at HSE06's static structure, with no spin–orbit coupling. Even in the hybrids, a small isotropic part can be off by tens of per cent or more for that reason, as each record's tests on radicals show. Each cell has one k-point. For the same spin density a coupling goes as 1/S. Against measured couplings, HSE06's median error in size was 7% for nuclei other than transition-metal guests' own, which passed our check, and 39% for those, which missed it: d³ and d⁵ ions were too small, and the d⁷ and d⁸ ions of Co, Ni and Cu too large."], "members": [{"member": "Fe_i, S = 2", "note": "In PBEsol this coupling differs between the one k-point and a mesh by 21% of the larger.", "HSE06": -9.83, "DD-PBE0": -14.6, "r²SCAN": -17.1, "PBEsol": -22.0}, {"member": "Ir_i, S = 1/2", "note": "its own record has a further note; the PAW file's error in its metal's a is large. In PBEsol this coupling differs between the one k-point and a mesh by 37% of the larger.", "HSE06": 99.8, "DD-PBE0": 106.0, "r²SCAN": 109.0, "PBEsol": 114.0}, {"member": "Mo_i, S = 1", "HSE06": -59.1, "DD-PBE0": -46.0, "r²SCAN": -55.1, "PBEsol": -31.7}, {"member": "Ta_i, S = 3/2", "note": "the PAW file's error in its metal's a is large", "HSE06": -29.5, "DD-PBE0": -14.5, "r²SCAN": -27.0, "PBEsol": -0.47}, {"member": "Ti_i, S = 1", "note": "the PAW file's error in its metal's a is large", "HSE06": -41.9, "DD-PBE0": -20.6, "r²SCAN": -29.2, "PBEsol": 2.97}, {"member": "W_i, S = 1", "note": "the PAW file's error in its metal's a is large", "HSE06": -61.7, "DD-PBE0": -45.7, "r²SCAN": -57.8, "PBEsol": -29.7}], "agreement": {"margin": 1.0, "all methods": {"on_each_member's_sign": {"agree": 4, "disagree": 1, "too_close_to_tell": 1}, "on_each_pair's_order": {"agree": 11, "disagree": 4}}, "DD-PBE0 against HSE06": {"on_each_member's_sign": {"agree": 6, "disagree": 0}, "on_each_pair's_order": {"agree": 13, "disagree": 0, "too_close_to_tell": 2}, "mean_difference": 11.1, "mean_absolute_difference_as_percent_of_the_mean_size": 25.3, "mean_absolute_difference_in_changes_between_members_as_percent_of_their_mean_size": 16.7}, "r²SCAN against HSE06": {"on_each_member's_sign": {"agree": 6, "disagree": 0}, "on_each_pair's_order": {"agree": 15, "disagree": 0}, "mean_difference": 4.17, "mean_absolute_difference_as_percent_of_the_mean_size": 13.1, "mean_absolute_difference_in_changes_between_members_as_percent_of_their_mean_size": 12.4}, "PBEsol against HSE06": {"on_each_member's_sign": {"agree": 4, "disagree": 1, "too_close_to_tell": 1}, "on_each_pair's_order": {"agree": 11, "disagree": 4}, "mean_difference": 22.6, "mean_absolute_difference_as_percent_of_the_mean_size": 52.9, "mean_absolute_difference_in_changes_between_members_as_percent_of_their_mean_size": 35.2}}}]}